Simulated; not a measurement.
{"material": "F-43m GaAs(110) on P2₁/m TiS₃(001)", "family": "junctions of semiconductors and insulators", "design": {"substrate": "TiS3", "film": "GaAs", "fit": 1}, "method": "One abrupt interface between two stoichiometric slabs in vacuum, at 0 K, with the film strained to the substrate. Indices are on the axes of each space group's standard setting. Each crystal was relaxed beforehand in r²SCAN+rVV10 in VASP. The learned potential PET-MAD ranked its faces and endings, and with D3 chose the arrangement, and but for magnetic metals and some other magnets set the film's thinning and inner displacements and each slab's far face, which DFT holds as they are. r²SCAN+rVV10 in our DFT code (PAW, 480 eV, dipole correction) relaxed up to 6 Å on each side of the interface, and the same atoms of each slab alone, for up to three pairs of endings. The values are those of the pair with the highest work of separation less the cost of its two cuts, which is the potential's less what the bare slabs gain in DFT. Band edges are those of the unstrained bulk crystals in HSE06, plus any spin–orbit shift from r²SCAN in VASP, lined up by the atoms' potentials in each slab's middle, and followed to the interface along any field there.", "check_against_measurements": {"summary": "The valence offsets were compared with published measurements on 103 pairs, whatever face was measured, and the conduction offsets on 40, many of them derived from measured gaps. They were 0.91 and 0.93 eV off (root mean square). Half of the valence offsets were within 0.38 eV, but 19 missed by over 1 eV, and the worst by 3.9 eV. Sorted afterwards, those with a face that is said to be made neutral by a partly filled plane, or with a warning of a field, did no better than predicting no change, and those with a gap of over 6 eV were about 1.2 eV off. The work and the dipole are unchecked. About a fifth of the library was added after this comparison: most of its magnets, ordered alloys and semimetals, every crystal of over 24 atoms, and those with Pr, Nd or a noble gas.", "properties": {"valence offset": {"bar": "missed, with a mean error in a change of 0.92 eV, against a bar of 0.35 and 1.76 for predicting no change", "least_change_taken_as_resolved": "0.95 eV"}, "conduction offset": {"bar": "missed, with a mean error in a change of 0.70 eV, against a bar of 0.35 and 1.42 for predicting no change", "least_change_taken_as_resolved": "0.95 eV"}}}, "known_limit": "Our DFT code often warns that a k-mesh, which is shifted off Γ, lacks the crystal's symmetry. For 107 bulk crystals with that warning, the HSE06 gaps were within 0.1 eV of VASP's. Its effect on the slabs is untested.", "warnings": ["Nothing tests how far the two crystals would react in time, or whether this interface could be grown. Other faces, endings or oxygen contents can give very different values."], "substrate": {"formula": "TiS3", "space_group": "P2_1/m", "lattice_lengths_A": [4.988, 3.403, 8.81], "face": "(001)", "cells_in_the_ending": 1, "outer_planes_before_relaxing": "S₂, Ti at 1.5 Å, S at 2.4 Å", "on_the_relaxed_bare_face": "each element's outermost atom lies at a depth of 0.0 Å for S and 1.5 Å for Ti", "hse06_gap_eV": 1.09, "r2scan_rvv10_gap_without_spin_orbit_coupling_eV": 0.49, "spin_orbit_coupling_included": false, "bare_ionisation_energy_eV": 5.85, "bare_electron_affinity_eV": 4.76}, "film": {"formula": "GaAs", "space_group": "F-43m", "lattice_lengths_A": [5.65, 5.65, 5.65], "face": "(110)", "cells_in_the_ending": 1, "outer_planes_before_relaxing": "GaAs, GaAs at 2.0 Å", "on_the_relaxed_bare_face": "each element's outermost atom lies at a depth of 0.0 Å for As and 0.7 Å for Ga", "note": "The lattice lengths are the unstrained crystal's, and the bare levels the strained film's.", "hse06_gap_eV": 1.31, "r2scan_rvv10_gap_without_spin_orbit_coupling_eV": 1.02, "spin_orbit_coupling_included": true, "bare_ionisation_energy_eV": 5.16, "bare_electron_affinity_eV": 3.86}, "fit": "3 cells of GaAs(110) on 4 of TiS₃(001), with [1-1-2] along [010], in 67.9 Å² and 168 atoms; the film is strained by +1.9% and −1.6% in the plane and +0.1% along its normal", "values": {"valence_offset_eV": 0.63, "conduction_offset_eV": 0.85, "work_of_separation_J_per_m2": 0.25, "shortest_distance_across_A": 3.41, "interface_dipole_eV": -0.06, "alignment": "staggered (type II), with the lower conduction edge in TiS₃ and the higher valence edge in GaAs"}, "standard_errors": {}, "definitions": {"valence_offset_eV": "The film's valence edge less the substrate's.", "conduction_offset_eV": "The film's conduction edge less the substrate's.", "work_of_separation_J_per_m2": "The energy to part the interface into two relaxed slabs, with the film still strained.", "shortest_distance_across_A": "The shortest distance between an atom of the substrate and one of the film.", "interface_dipole_eV": "How far joining raises the film's levels against the substrate's, from where a common vacuum level puts them."}, "search": ["the learned potential PET-MAD, with D3's dispersion, relaxed 32 placings, and has a work of separation of 0.23 J/m² for this one", "TiS₃ ends, before relaxing and in one cell of its face, in S₂, Ti at 1.5 Å, S at 2.4 Å", "GaAs ends, before relaxing and in one cell of its face, in GaAs, GaAs at 2.0 Å"], "other_endings": [], "bonding": "shortest distance across 3.41 Å (As–S, the film's atom first); contacts within 1.17 times their covalent radii and 0.7 Å of both atoms' shortest: none", "structure": {"cell_A": [[6.806, 0.0, 0.0], [0.0, 9.976, 0.0], [0.0, 0.0, 64.0]], "symbols": "S S Ti S S Ti S S S S Ti S S Ti S S S S Ti S S Ti S S S S Ti S S Ti S S S S Ti S S Ti S S S S Ti S S Ti S S S S Ti S S Ti S S S S Ti S S Ti S S S S Ti S S Ti S S S S Ti S S Ti S S S S Ti S S Ti S S S S Ti S S Ti S S Ga As Ga As Ga As Ga As Ga As Ga As Ga As Ga As Ga As Ga As Ga As Ga As Ga As Ga As Ga As Ga As Ga As Ga As Ga As Ga As Ga As Ga As Ga As Ga As Ga As Ga As Ga As Ga As Ga As Ga As Ga As Ga As Ga As Ga As Ga As Ga As", "substrate_atoms": 96, "positions_from_the_learned_potential_A": [[0.86, 4.88, 7.6], [0.84, 1.92, 7.6], [2.55, 0.9, 9.1], [2.55, 3.4, 10.0], [0.85, 0.9, 10.86], [0.85, 3.39, 11.76], [2.55, 2.37, 13.24], [2.55, 4.4, 13.27], [0.85, 1.03, 16.31], [0.85, 3.06, 16.33], [2.55, 2.03, 17.82], [2.55, 4.53, 18.72], [0.85, 2.03, 19.59], [0.85, 4.53, 20.49], [2.55, 3.51, 21.98], [2.55, 0.55, 22.01], [0.85, 2.17, 25.04], [0.85, 4.2, 25.07], [2.55, 3.17, 26.56], [2.56, 0.67, 27.46], [0.85, 3.17, 28.32], [0.85, 0.67, 29.22], [2.56, 4.7, 30.79], [2.54, 1.72, 30.69], [0.86, 9.86, 7.6], [0.84, 6.91, 7.6], [2.55, 5.89, 9.1], [2.55, 8.39, 10.0], [0.85, 5.89, 10.86], [0.85, 8.38, 11.76], [2.55, 7.36, 13.24], [2.55, 9.39, 13.27], [0.85, 6.02, 16.31], [0.85, 8.05, 16.33], [2.55, 7.02, 17.82], [2.55, 9.52, 18.72], [0.85, 7.02, 19.59], [0.85, 9.52, 20.49], [2.55, 8.49, 21.98], [2.55, 5.53, 22.01], [0.85, 7.16, 25.04], [0.85, 9.18, 25.07], [2.55, 8.16, 26.56], [2.55, 5.65, 27.45], [0.85, 8.15, 28.32], [0.85, 5.66, 29.21], [2.56, 9.67, 30.76], [2.56, 6.72, 30.62], [4.26, 4.88, 7.6], [4.25, 1.92, 7.6], [5.96, 0.9, 9.1], [5.96, 3.4, 10.0], [4.25, 0.9, 10.86], [4.25, 3.39, 11.76], [5.96, 2.37, 13.24], [5.96, 4.4, 13.27], [4.25, 1.03, 16.31], [4.25, 3.06, 16.33], [5.96, 2.03, 17.82], [5.96, 4.53, 18.72], [4.25, 2.03, 19.59], [4.25, 4.53, 20.49], [5.96, 3.51, 21.98], [5.96, 0.55, 22.01], [4.25, 2.17, 25.04], [4.25, 4.2, 25.07], [5.96, 3.17, 26.56], [5.96, 0.68, 27.46], [4.25, 3.16, 28.32], [4.25, 0.68, 29.23], [5.95, 4.6, 30.6], [5.96, 1.66, 30.76], [4.26, 9.86, 7.6], [4.25, 6.91, 7.6], [5.96, 5.89, 9.1], [5.96, 8.39, 10.0], [4.25, 5.89, 10.86], [4.25, 8.38, 11.76], [5.96, 7.36, 13.24], [5.96, 9.39, 13.27], [4.25, 6.02, 16.31], [4.25, 8.05, 16.33], [5.96, 7.02, 17.82], [5.96, 9.52, 18.72], [4.25, 7.02, 19.59], [4.25, 9.52, 20.49], [5.96, 8.49, 21.98], [5.96, 5.53, 22.01], [4.25, 7.16, 25.04], [4.25, 9.18, 25.07], [5.96, 8.16, 26.56], [5.96, 5.68, 27.44], [4.26, 8.16, 28.32], [4.26, 5.66, 29.2], [5.96, 9.6, 30.69], [5.96, 6.62, 30.79], [2.94, 1.74, 55.73], [0.84, 0.75, 56.4], [6.69, 1.5, 54.25], [4.41, 0.65, 54.15], [3.27, 1.52, 52.15], [0.98, 0.68, 52.18], [6.68, 1.51, 50.17], [4.4, 0.66, 50.17], [3.28, 1.51, 48.17], [1.0, 0.66, 48.17], [6.68, 1.51, 46.17], [4.4, 0.66, 46.17], [3.28, 1.51, 44.17], [1.0, 0.66, 44.17], [6.68, 1.51, 42.17], [4.4, 0.66, 42.17], [3.28, 1.51, 40.17], [1.0, 0.66, 40.17], [6.67, 1.52, 38.18], [4.38, 0.67, 38.16], [3.29, 1.5, 36.09], [1.01, 0.64, 36.19], [6.36, 1.73, 34.59], [4.25, 0.75, 33.94], [5.21, 5.07, 55.73], [3.1, 4.08, 56.4], [2.15, 4.83, 54.25], [6.68, 3.98, 54.15], [5.54, 4.85, 52.15], [3.25, 4.0, 52.18], [2.15, 4.84, 50.17], [6.67, 3.99, 50.17], [5.55, 4.84, 48.17], [3.27, 3.99, 48.17], [2.15, 4.84, 46.17], [6.67, 3.99, 46.17], [5.55, 4.84, 44.17], [3.27, 3.99, 44.17], [2.15, 4.84, 42.17], [6.67, 3.99, 42.17], [5.55, 4.84, 40.17], [3.27, 3.99, 40.17], [2.14, 4.85, 38.17], [6.66, 4.0, 38.16], [5.57, 4.82, 36.1], [3.28, 3.98, 36.17], [1.82, 5.06, 34.57], [6.51, 4.06, 33.95], [0.67, 8.39, 55.73], [5.37, 7.4, 56.4], [4.42, 8.15, 54.25], [2.14, 7.3, 54.15], [1.0, 8.17, 52.15], [5.52, 7.33, 52.18], [4.41, 8.16, 50.17], [2.14, 7.31, 50.17], [1.01, 8.16, 48.17], [5.54, 7.31, 48.17], [4.41, 8.16, 46.17], [2.14, 7.31, 46.17], [1.01, 8.16, 44.17], [5.54, 7.31, 44.17], [4.41, 8.16, 42.17], [2.14, 7.31, 42.17], [1.01, 8.16, 40.17], [5.54, 7.31, 40.17], [4.4, 8.17, 38.18], [2.12, 7.32, 38.16], [1.02, 8.14, 36.1], [5.54, 7.3, 36.18], [4.08, 8.38, 34.58], [1.96, 7.41, 33.93]], "relaxed_positions_A": [[0.86, 4.88, 7.6], [0.84, 1.92, 7.6], [2.55, 0.9, 9.1], [2.55, 3.4, 10.0], [0.85, 0.9, 10.86], [0.85, 3.39, 11.76], [2.55, 2.37, 13.24], [2.55, 4.4, 13.27], [0.85, 1.03, 16.31], [0.85, 3.06, 16.33], [2.55, 2.03, 17.82], [2.55, 4.53, 18.72], [0.85, 2.03, 19.59], [0.85, 4.53, 20.49], [2.55, 3.51, 21.98], [2.55, 0.55, 22.01], [0.85, 2.17, 25.04], [0.85, 4.2, 25.07], [2.55, 3.17, 26.56], [2.55, 0.67, 27.46], [0.85, 3.17, 28.33], [0.85, 0.67, 29.23], [2.55, 4.71, 30.83], [2.55, 1.73, 30.69], [0.86, 9.86, 7.6], [0.84, 6.91, 7.6], [2.55, 5.89, 9.1], [2.55, 8.39, 10.0], [0.85, 5.89, 10.86], [0.85, 8.38, 11.76], [2.55, 7.36, 13.24], [2.55, 9.39, 13.27], [0.85, 6.02, 16.31], [0.85, 8.05, 16.33], [2.55, 7.02, 17.82], [2.55, 9.52, 18.72], [0.85, 7.02, 19.59], [0.85, 9.52, 20.49], [2.55, 8.49, 21.98], [2.55, 5.53, 22.01], [0.85, 7.16, 25.04], [0.85, 9.18, 25.07], [2.55, 8.16, 26.56], [2.55, 5.65, 27.45], [0.85, 8.16, 28.33], [0.85, 5.67, 29.22], [2.55, 9.67, 30.78], [2.57, 6.73, 30.63], [4.26, 4.88, 7.6], [4.25, 1.92, 7.6], [5.96, 0.9, 9.1], [5.96, 3.4, 10.0], [4.25, 0.9, 10.86], [4.25, 3.39, 11.76], [5.96, 2.37, 13.24], [5.96, 4.4, 13.27], [4.25, 1.03, 16.31], [4.25, 3.06, 16.33], [5.96, 2.03, 17.82], [5.96, 4.53, 18.72], [4.25, 2.03, 19.59], [4.25, 4.53, 20.49], [5.96, 3.51, 21.98], [5.96, 0.55, 22.01], [4.25, 2.17, 25.04], [4.25, 4.2, 25.07], [5.96, 3.17, 26.56], [5.95, 0.68, 27.46], [4.25, 3.17, 28.33], [4.25, 0.68, 29.23], [5.95, 4.59, 30.62], [5.96, 1.66, 30.78], [4.26, 9.86, 7.6], [4.25, 6.91, 7.6], [5.96, 5.89, 9.1], [5.96, 8.39, 10.0], [4.25, 5.89, 10.86], [4.25, 8.38, 11.76], [5.96, 7.36, 13.24], [5.96, 9.39, 13.27], [4.25, 6.02, 16.31], [4.25, 8.05, 16.33], [5.96, 7.02, 17.82], [5.96, 9.52, 18.72], [4.25, 7.02, 19.59], [4.25, 9.52, 20.49], [5.96, 8.49, 21.98], [5.96, 5.53, 22.01], [4.25, 7.16, 25.04], [4.25, 9.18, 25.07], [5.96, 8.16, 26.56], [5.96, 5.68, 27.45], [4.26, 8.16, 28.33], [4.26, 5.66, 29.22], [5.95, 9.6, 30.7], [5.96, 6.62, 30.82], [2.93, 1.74, 55.72], [0.83, 0.75, 56.39], [6.68, 1.5, 54.23], [4.4, 0.65, 54.13], [3.26, 1.52, 52.14], [0.98, 0.67, 52.17], [6.68, 1.51, 50.15], [4.4, 0.66, 50.15], [3.27, 1.51, 48.15], [1.0, 0.66, 48.15], [6.68, 1.51, 46.15], [4.4, 0.66, 46.15], [3.27, 1.51, 44.15], [1.0, 0.66, 44.15], [6.68, 1.51, 42.15], [4.4, 0.66, 42.15], [3.27, 1.51, 40.15], [1.0, 0.66, 40.15], [6.67, 1.52, 38.17], [4.38, 0.67, 38.14], [3.29, 1.5, 36.08], [1.01, 0.64, 36.17], [6.36, 1.73, 34.58], [4.25, 0.75, 33.93], [5.2, 5.06, 55.72], [3.1, 4.08, 56.39], [2.15, 4.82, 54.23], [6.67, 3.97, 54.13], [5.53, 4.85, 52.14], [3.24, 4.0, 52.17], [2.14, 4.84, 50.15], [6.67, 3.98, 50.15], [5.54, 4.84, 48.15], [3.26, 3.98, 48.15], [2.14, 4.84, 46.15], [6.67, 3.98, 46.15], [5.54, 4.84, 44.15], [3.26, 3.98, 44.15], [2.14, 4.84, 42.15], [6.67, 3.98, 42.15], [5.54, 4.84, 40.15], [3.26, 3.98, 40.15], [2.14, 4.84, 38.17], [6.65, 3.99, 38.14], [5.56, 4.82, 36.09], [3.27, 3.98, 36.16], [1.82, 5.06, 34.55], [6.51, 4.07, 33.94], [0.66, 8.39, 55.72], [5.37, 7.4, 56.39], [4.42, 8.15, 54.23], [2.13, 7.3, 54.13], [0.99, 8.17, 52.14], [5.51, 7.32, 52.17], [4.41, 8.16, 50.15], [2.13, 7.31, 50.15], [1.01, 8.16, 48.15], [5.53, 7.31, 48.15], [4.41, 8.16, 46.15], [2.13, 7.31, 46.15], [1.01, 8.16, 44.15], [5.53, 7.31, 44.15], [4.41, 8.16, 42.15], [2.13, 7.31, 42.15], [1.01, 8.16, 40.15], [5.53, 7.31, 40.15], [4.4, 8.17, 38.17], [2.12, 7.32, 38.14], [1.02, 8.14, 36.08], [5.54, 7.3, 36.17], [4.08, 8.38, 34.57], [1.96, 7.41, 33.92]], "largest_force_eV_per_A": 0.014}, "run_times": ["structure search with the learned potential PET-MAD and D3 (168 atoms): 251 s on 16 vCPUs (AMD EPYC).", "r²SCAN+rVV10 potentials and edges of a bulk crystal in our DFT code, 2 runs (2 to 8 atoms): 4 to 9 s each on 16 vCPUs (AMD EPYC, Intel Xeon).", "HSE06 band edges of a bulk crystal in our DFT code, 2 runs (2 to 8 atoms): 6 to 11 s each on 16 vCPUs (AMD EPYC, Intel Xeon).", "r²SCAN+rVV10 relaxation of a slab in our DFT code, 3 runs (72 to 168 atoms): 79 to 404 s each on 16 vCPUs (Intel Xeon).", "r²SCAN+rVV10 single point of a slab in our DFT code, 3 runs (72 to 168 atoms): 68 to 182 s each on 16 vCPUs (Intel Xeon)."]}